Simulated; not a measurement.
{"formula": "Au11In9", "space_group": "C2/m", "property": "plasma frequency and Fermi velocity", "method": {"name": "r²SCAN", "program": "The DFT code and BoltzTraP2 26.3.1", "known_error": "In our tests on 28 metals, its plasma frequencies missed the measured ones by 13% in the median and were mostly too high, most of all in the magnets Fe and FeSn, at 1.7 and 2.6 times the measured."}, "notes": ["BoltzTraP2 interpolated the bands from 8897 irreducible k-points. The sums over the Fermi surface are at 300 K, without spin–orbit coupling. The plasma frequency is Drude's, unscreened. All electrons are taken to have one mean free path λ, which isn't calculated. Correlations that make electrons heavier are left out."], "values": {"plasma_frequency_eV": 5.54, "rms_fermi_velocity_1e5_m_per_s": 9.36, "resistivity_times_mean_free_path_1e-16_ohm_m2": 15.7, "lowest_plasma_frequency_eV": 4.96, "highest_plasma_frequency_eV": 6.23, "resistivity_times_mean_free_path_along_best_axis_1e-16_ohm_m2": 12.9, "resistivity_times_mean_free_path_along_worst_axis_1e-16_ohm_m2": 18.9}, "structure": {"cell": {"a": 13.794, "b": 4.444, "c": 14.34, "beta": 107.18}, "sites": [["Au", "2a", 0, 0, 0], ["Au", "4i", 0.0341, 0, 0.6408], ["Au", "4i", 0.1379, 0, 0.8938], ["Au", "4i", 0.259, 0, 0.7561], ["Au", "4i", 0.3725, 0, 0.6125], ["Au", "4i", 0.4822, 0, 0.8598], ["In", "2d", 0, 0.5, 0.5], ["In", "4i", 0.1138, 0, 0.2507], ["In", "4i", 0.1693, 0, 0.5254], ["In", "4i", 0.3426, 0, 0.9722], ["In", "4i", 0.3665, 0, 0.2409]], "relaxed_in": "r²SCAN", "starting_structure": "a guess, made by putting other elements into another crystal's structure, and relaxing or resizing it with learned potentials"}, "ground_state": {"method": "r²SCAN", "program": "dft", "energy_above_hull_meV_per_atom": 44, "magnetic_order": "none"}, "notes_on_the_results": {"notes": ["The plasma frequency is 6.23 eV along b, 5.34 at 19° from c and 4.96 at 19° from the normal to the bc plane, with a root mean square of 5.54. On their own k-mesh, these sums have 0.28 states per eV and atom at the Fermi level.", "The resistivity times λ is 12.9 × 10⁻¹⁶ Ω m² along b, 16.5 at 9° from [10−1] and 18.9 at 11° from [101], with a harmonic mean of 15.7."]}, "run_times": {"this_property": ["r²SCAN single point with band energies, 30 runs (20 atoms, 135 k-points): from 49 s (bands at 64 k-points) to 3.3 min (bands at 320 k-points) on 16 vCPUs (Intel Xeon), summing to 65 min.", "BoltzTraP2, band interpolation and Boltzmann transport, 5 runs (20 atoms): from 8 s (11 bands, 396 irreducible k-points) to 68 s (11 bands, 3,045 irreducible k-points) on 4 vCPUs (AMD EPYC), summing to 1.9 min.", "BoltzTraP2, band interpolation and Boltzmann transport (20 atoms, 11 bands, 8,897 irreducible k-points): 4.0 min on 32 vCPUs (AMD EPYC).", "Together these used 20 vCPU-hours."]}}